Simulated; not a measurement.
{"formula": "FrGdMnSe3", "space_group": "Cmcm", "property": "orbital make-up of the electronic states", "method": {"name": "r²SCAN+rVV10, with Löwdin's projections of the states", "program": "our DFT code", "known_error": "In our tests on 61 crystals, our DFT code and VASP agreed within 0.05 eV on a centre and 1 point on a share nine times in ten, but another choice of orbitals often changes a share by 10 to 60% of itself, and typically moves a centre by 0.1 eV, or by 0.3 for an early metal's d and 0.7 for a metal's p."}, "notes": ["Our DFT code projects the states on free atoms' orbitals, made orthogonal by Löwdin's method, and our own script averages over energy, so counts and shares are approximate.", "A shell's centre is the mean energy of the middle 80% of its filled states, over all its element's atoms, and its marks are the means around their 10% and 90% points. Its count includes its share of the bonds, so a formally empty shell has one too.", "r²SCAN puts Gd's filled 4f states about 3 eV too high, and its empty ones too low.", "Energies are from the valence-band top, and states are counted down to −12 eV, or −17 for Gd 5d and Se 4p. A shell may have gaps between its marks, so its centre is a mean and needn't be a level. Weight in a distant band can pull a mark far out, and the centre too.", "The shares of the highest filled and the lowest empty state are means over any states that are degenerate with them. Those within 0.3 eV can differ, since a flatter band nearby can outweigh that state.", "The rest of the states lies in shells that aren't named, such as most elements' outer s, or in no orbital, as between the atoms. Most metals' empty p shells aren't projected on, so their neighbours' counts and shares take in part of that weight.", "The d shell of Gd is wide enough to take in part of the neighbours' states, so its weight in the filled states can be too high.", "These states are calculated without spin–orbit coupling, which would split Gd 4f and Se 4p.", "The remaining notes are on the crystal's structure and ground state.", "Nearly all the compounds of Fr from which the hull is built are copies of like elements' compounds, so a missing competing phase is likelier than usual.", "Without a U, the gap in r²SCAN+rVV10 of a compound with moments on an open d shell can be several times too narrow.", "r²SCAN+rVV10 can choose the wrong magnetic order, or give one to a crystal that really has none."], "caution": "The crystal's structure or ground state is in some doubt; see the notes after the results.", "structure": {"cell": {"a": 4.213, "b": 16.066, "c": 11.123}, "sites": [["Fr", "4c", 0, 0.261, 0.25], ["Gd", "4a", 0, 0, 0], ["Mn", "4c", 0, 0.5408, 0.25], ["Se", "4c", 0, 0.9495, 0.25], ["Se", "8f", 0, 0.382, 0.5564]], "relaxed_in": "r²SCAN+rVV10", "starting_structure": "a guess, made by putting other elements into another crystal's structure, with its cell estimated from like compounds, by learned potentials and a fit to DFT's volumes"}, "values": {"filled_shells": {"Gd 5d": {"electrons_per_atom": 1.9, "centre_eV": null, "lower_mark_eV": null, "upper_mark_eV": -0.9}, "Gd 4f": {"electrons_per_atom": 7.1, "centre_eV": -4.5, "lower_mark_eV": -4.5, "upper_mark_eV": -4.5}, "Mn 3d": {"electrons_per_atom": 5.4, "centre_eV": -2.48, "lower_mark_eV": -3.5, "upper_mark_eV": -0.6}, "Se 4p": {"electrons_per_atom": 4.9, "centre_eV": -1.88, "lower_mark_eV": -3.5, "upper_mark_eV": -0.5}}, "shares_within_0.3_eV_of_the_valence_band_top_percent": {"Se 4p": 69, "Mn 3d": 24, "Gd 5d": 2, "Gd 4f": 1, "the rest": 4}, "shares_within_0.3_eV_of_the_conduction_band_bottom_percent": {"Mn 3d": 37, "Gd 5d": 29, "Gd 4f": 21, "Se 4p": 5, "the rest": 7}, "shares_of_the_highest_filled_state_percent": {"Se 4p": 73, "Mn 3d": 20, "Gd 5d": 2, "Gd 4f": 2, "the rest": 4}, "shares_of_the_lowest_empty_state_percent": {"Mn 3d": 41, "Gd 5d": 38, "Gd 4f": 11, "Se 4p": 4, "the rest": 6}}, "ground_state": {"method": "r²SCAN+rVV10", "program": "our DFT code", "energy_above_hull_meV_per_atom": 0, "magnetic_order": "antiferromagnetic"}, "notes_on_the_results": {"notes": ["Part of Gd 5d lies far down, among the s bands, which pull its lower mark down to −11.2 eV, and can pull its centre too, which comes out at −3.02 eV, so neither is given as a value.", "The remaining notes are on the crystal's structure and ground state.", "In its magnetic order, a distortion shifts atoms by up to 0.01 Å, which is averaged out in the structure that is given."]}, "run_times": {"this_property": ["Our DFT code, r²SCAN+rVV10 single point with density of states (24 atoms, 3×3×3 k-mesh, 245-point k-mesh for the density of states, spin-polarised): 22 min on 16 vCPUs (Intel Xeon)."]}}